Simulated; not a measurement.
{"formula": "Sr6AlRu2O12", "space_group": "C2/m", "property": "altermagnetism and spin splitting", "method": {"name": "r²SCAN", "program": "dft", "known_error": "Its classing of a given order agreed with a second analysis for all 137 antiferromagnets in our tests, so it is as sure as the calculated order and structure."}, "notes": ["These values belong to the calculated collinear order, which may well not be the real one, and another order would have others.", "The remaining notes are on the crystal's structure and ground state.", "Without a U, r²SCAN can turn an insulating oxide or halide with moments into a metal.", "r²SCAN can give a metal moments that are too large, or that the real one lacks, and can choose the wrong order."], "caution": "The crystal's structure or ground state is in some doubt; see the notes after the results.", "values": {"is_altermagnet": false, "largest_spin_moment_within_a_sphere_μB": 1.3}, "structure": {"cell": {"a": 16.469, "b": 5.469, "c": 6.824, "beta": 113.68}, "sites": [["Sr", "4i", 0.1144, 0, 0.7065], ["Sr", "4i", 0.2106, 0, 0.2863], ["Sr", "4i", 0.4521, 0, 0.7139], ["Al", "2a", 0, 0, 0], ["Ru", "4i", 0.3353, 0, 0.0003], ["O", "4e", 0.25, 0.25, 0], ["O", "4i", 0.0519, 0, 0.3106], ["O", "4i", 0.2807, 0, 0.681], ["O", "4i", 0.3868, 0, 0.3183], ["O", "8j", 0.0816, 0.2475, -0.0004]], "relaxed_in": "r²SCAN", "starting_structure": "a guess, made by putting other elements into another crystal's structure, and relaxing or resizing it with learned potentials"}, "ground_state": {"method": "r²SCAN", "program": "dft", "energy_above_hull_meV_per_atom": 1, "magnetic_order": "antiferromagnetic", "kind_of_order_is_decided_in_this_method": false}, "notes_on_the_results": {"notes": ["In the calculated order, spins are parallel out to 3.92 Å, and opposed in all of the Ru–Ru pairs at 5.43 Å and in none at 5.47 Å. The real crystal's pattern can be another.", "It isn't an altermagnet, since a translation takes one spin's atoms to the other's, which makes the two spins' bands the same at every k-point. None of the orders that were searched is one.", "The remaining notes are on the crystal's structure and ground state.", "The magnetic order is undecided, since the lowest states are too close to rank with confidence.", "The ground state leaves out spin–orbit coupling, which is strong on Ru, and can change or remove the moments, and with them the order and any gap."]}}